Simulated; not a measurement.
{"material": "amorphous Si₆₆Y₁₉Al₁₅ oxide", "family": "silicate, aluminate and oxynitride glasses", "design": {"Al": 15, "Mg": 0, "Sr": 0, "La": 0, "Y": 19, "Sc": 0, "Ta": 0, "Ti": 0, "nitrogen": 0}, "nominal_atomic_percent": {"Si": 23.32, "Y": 6.71, "Al": 5.3, "O": 64.66}, "method": "One small cell of this glass, which a learned potential quenched from the melt. r²SCAN in the DFT code relaxed the atoms without spin, in a cell whose volume the potential had set, and HSE06 was run on the result. A gap lies between a cell's highest filled and lowest empty levels at Γ, so tail and defect states count. The formation energy is from the elements' crystals and O₂ and N₂ molecules, with no correction. The quench is many orders of magnitude faster than any real melt's, and the glass has no hydrogen or pores, so a deposited film may be denser or lighter. This composition may crystallise or unmix when it is really melted.", "check_against_measurements": "None of these values has been checked against measurements.", "atoms_in_the_cell": {"Al": 4, "O": 53, "Si": 19, "Y": 6}, "shows_crystalline_order": false, "formation_energy_ev_per_atom": -3.107, "r2scan_gap_ev": 4.843, "hse06_gap_ev": 5.969, "relaxation": {"converged": true, "steps": 9, "energy_change_ev": -0.12, "largest_force_left_ev_per_angstrom": 0.055}, "structure_from_the_learned_potential": {"cubic_cell_side_angstrom": 10.547, "positions_angstrom": {"Al": [[6.486, 6.989, 8.666], [0.213, 5.807, 5.007], [7.888, 9.877, 2.987], [2.178, 5.861, 0.775]], "O": [[5.296, 8.054, 7.88], [2.435, 4.115, 0.337], [5.776, 5.355, 8.354], [8.953, 2.34, 5.271], [2.548, 8.45, 7.806], [10.3, 1.118, 7.286], [2.779, 1.846, 5.829], [5.02, 2.773, 7.451], [10.441, 7.34, 3.947], [1.924, 5.674, 5.047], [0.04, 8.081, 8.604], [1.705, 9.852, 9.723], [0.854, 5.985, 1.869], [7.232, 10.25, 9.732], [4.846, 1.963, 2.542], [7.745, 1.006, 7.344], [3.858, 8.286, 2.919], [8.916, 3.333, 7.845], [4.356, 6.039, 4.04], [8.779, 6.51, 1.831], [10.111, 4.407, 4.264], [9.642, 0.361, 10.134], [10.083, 6.407, 6.488], [0.685, 3.835, 8.903], [9.494, 9.734, 3.771], [3.77, 8.678, 5.609], [3.795, 6.045, 1.465], [5.317, 1.871, 5.106], [7.502, 8.701, 1.838], [0.287, 1.892, 3.381], [3.211, 4.279, 8.418], [4.007, 4.155, 5.65], [3.019, 3.947, 3.223], [9.217, 3.764, 0.05], [9.41, 5.688, 8.932], [8.645, 3.018, 2.57], [8.453, 0.453, 1.778], [4.199, 0.293, 10.312], [2.047, 0.935, 1.279], [2.281, 1.833, 9.286], [8.109, 7.685, 7.912], [3.852, 0.114, 3.866], [6.771, 4.326, 1.314], [0.064, 8.488, 1.534], [5.06, 3.178, 9.868], [4.122, 10.458, 7.509], [0.201, 9.29, 6.115], [6.112, 6.729, 2.343], [6.918, 7.054, 10.36], [2.052, 7.066, 10.064], [7.421, 2.061, 0.21], [1.652, 9.397, 3.991], [6.529, 0.015, 3.754]], "Si": [[2.649, 0.567, 10.348], [3.229, 4.966, 4.49], [8.137, 0.594, 0.193], [10.275, 7.072, 2.177], [8.016, 3.371, 1.1], [8.962, 1.999, 6.874], [4.845, 4.071, 8.53], [9.652, 4.103, 9.077], [4.218, 2.616, 6.016], [9.567, 6.9, 7.904], [5.289, 0.99, 3.744], [7.334, 7.197, 1.349], [0.118, 8.938, 4.564], [9.639, 2.93, 3.875], [4.078, 8.851, 7.242], [2.165, 3.503, 9.399], [3.294, 9.153, 4.149], [4.56, 6.834, 2.666], [1.617, 8.276, 9.148]], "Y": [[5.621, 1.023, 8.891], [1.741, 0.297, 7.044], [2.447, 1.893, 3.311], [0.065, 0.026, 1.694], [8.949, 9.902, 8.2], [4.719, 3.839, 1.393]]}}, "structure_relaxed_by_dft": {"cubic_cell_side_angstrom": 10.547, "positions_angstrom": {"Al": [[6.475, 6.972, 8.631], [0.28, 5.828, 5.019], [7.878, 9.881, 2.982], [2.19, 5.844, 0.788]], "O": [[5.302, 8.057, 7.823], [2.443, 4.108, 0.318], [5.757, 5.343, 8.332], [8.937, 2.336, 5.315], [2.557, 8.383, 7.811], [10.247, 1.088, 7.348], [2.755, 1.835, 5.836], [5.01, 2.748, 7.425], [10.446, 7.325, 3.931], [1.999, 5.792, 4.978], [0.032, 8.098, 8.612], [1.709, 9.858, 9.665], [0.857, 5.945, 1.878], [7.204, 10.317, 9.801], [4.854, 1.923, 2.488], [7.708, 0.996, 7.382], [3.834, 8.241, 2.916], [8.874, 3.308, 7.904], [4.458, 5.972, 3.994], [8.783, 6.517, 1.795], [10.212, 4.377, 4.348], [9.607, 0.377, 10.214], [10.137, 6.413, 6.501], [0.674, 3.788, 8.89], [9.483, 9.704, 3.774], [3.703, 8.693, 5.589], [3.832, 6.019, 1.448], [5.275, 1.876, 5.048], [7.614, 8.77, 1.724], [0.262, 1.862, 3.437], [3.199, 4.271, 8.399], [3.967, 4.158, 5.676], [3.028, 3.922, 3.248], [9.241, 3.812, 0.094], [9.44, 5.687, 8.94], [8.661, 3.102, 2.628], [8.452, 0.542, 1.863], [4.185, 0.273, 10.345], [2.011, 0.919, 1.257], [2.311, 1.827, 9.283], [8.117, 7.66, 7.899], [3.813, 0.111, 3.836], [6.787, 4.382, 1.325], [0.1, 8.452, 1.501], [5.057, 3.16, 9.833], [4.074, 10.437, 7.517], [0.305, 9.303, 6.066], [6.139, 6.867, 2.319], [6.923, 7.072, 10.318], [2.032, 7.062, 10.085], [7.435, 2.117, 0.276], [1.628, 9.4, 3.877], [6.476, 10.491, 3.752]], "Si": [[2.64, 0.555, 10.347], [3.269, 4.983, 4.473], [8.112, 0.643, 0.279], [10.282, 7.047, 2.154], [8.04, 3.429, 1.147], [8.925, 1.986, 6.915], [4.829, 4.056, 8.494], [9.649, 4.096, 9.101], [4.201, 2.608, 5.997], [9.584, 6.901, 7.903], [5.265, 0.959, 3.711], [7.363, 7.25, 1.306], [0.14, 8.922, 4.532], [9.647, 2.939, 3.93], [4.047, 8.834, 7.222], [2.163, 3.494, 9.387], [3.259, 9.147, 4.105], [4.59, 6.829, 2.64], [1.616, 8.254, 9.142]], "Y": [[5.584, 1.025, 8.911], [1.715, 0.32, 7.084], [2.408, 1.903, 3.304], [0.044, 10.525, 1.72], [8.891, 9.922, 8.302], [4.763, 3.813, 1.376]]}}, "run_times": ["a learned potential's quench at 7 K/ps in LAMMPS, 4 melts to a run, 4 runs (399 atoms): 3,776 to 3,981 s each on 4 vCPUs (AMD EPYC).", "a learned potential's quench of 6 small cells in LAMMPS (82 atoms): 234 s on 4 vCPUs (AMD EPYC).", "r²SCAN relaxation, 6 runs (82 atoms): 28 to 155 s each on 16 vCPUs (AMD EPYC, Intel Xeon).", "r²SCAN single point, 6 runs (82 atoms): 5 to 19 s each on 16 vCPUs (AMD EPYC, Intel Xeon).", "HSE06 single point, 6 runs (82 atoms): 10 to 29 s each on 16 vCPUs (AMD EPYC, Intel Xeon)."]}